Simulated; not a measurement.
{"formula": "KSmSiSe4", "space_group": "P2_1", "property": "effective masses", "method": {"name": "r²SCAN+rVV10 without spin–orbit coupling or phonons, as the bare bands' conductivity masses, averaged over each edge's carriers at 300 K", "program": "Our DFT code and BoltzTraP2 26.3.1", "known_error": "We have no test with 4f electrons in the core, and in our tests against HSE06 with spin–orbit coupling, r²SCAN's mean masses were 8% off for the electrons of 12 semiconductors and 13% off for the holes of nine, which were mostly too light."}, "notes": ["A carrier's mass is the harmonic mean over directions.", "The distance to the next band is the least at one k-point, among the states within 0.1 eV of the edge.", "Real 4f levels, which are left out, can lie within the gap, and then take the place of a band edge.", "Coordinates of k are in the reciprocal axes of the conventional cell.", "The remaining notes are on the crystal's structure and ground state.", "Sm is calculated as trivalent, with its 4f electrons held in the core, so their moment and levels are left out. Its PAW file is pslibrary's, regenerated with an added f projector that was set by agreement with VASP.", "Sm's empty 4f level may really lie below the conduction band, and narrow the gap.", "The gap in r²SCAN+rVV10 is usually too narrow, unless a real 4f level lies inside it."], "structure": {"cell": {"a": 6.698, "b": 6.936, "c": 8.829, "beta": 107.97}, "sites": [["K", "2a", 0.2399, 0, 0.4367], ["Sm", "2a", 0.2699, 0.01, 0.948], ["Si", "2a", 0.283, 0.4764, 0.1815], ["Se", "2a", 0.0824, 0.4261, 0.9258], ["Se", "2a", 0.0869, 0.4753, 0.3462], ["Se", "2a", 0.4712, 0.7386, 0.7686], ["Se", "2a", 0.4853, 0.7462, 0.2155]], "relaxed_in": "r²SCAN+rVV10", "starting_structure": "a guess, made by putting other elements into another crystal's structure, and relaxing or resizing it with learned potentials"}, "values": {"electron_mass_mₑ": 1.2, "electron_masses_by_direction_mₑ": {"along b": 0.68, "at 3° from a": 0.96, "at 3° from the normal to the ab plane": 12}, "electron_density_of_states_mass_mₑ": 2.2, "effective_density_of_conduction_states_at_300_K_per_cm3": 7.9e+19, "conduction_bottom_at": "near k = (0.46, 0, −0.23)", "distance_to_the_next_conduction_band_eV": 0.39, "hole_mass_mₑ": 0.9, "hole_masses_by_direction_mₑ": {"along b": 0.33, "at 4° from the normal to the bc plane": 5.2, "at 4° from c": 10}, "hole_density_of_states_mass_mₑ": 2.3, "effective_density_of_valence_states_at_300_K_per_cm3": 8.7e+19, "valence_top_at": "Γ", "distance_to_the_next_valence_band_eV": 0.03}, "ground_state": {"method": "r²SCAN+rVV10", "program": "our DFT code", "energy_above_hull_meV_per_atom": 0, "magnetic_order_without_4f_moments": "none"}, "run_times": {"this_property": ["Our DFT code, r²SCAN+rVV10 single point with band energies, 6 runs (14 atoms, 24 k-points): from 15 s (bands at 48 k-points) to 55 s (bands at 320 k-points) on 16 vCPUs (Intel Xeon), summing to 4.2 min.", "Our DFT code, r²SCAN+rVV10 single point with band energies (14 atoms, 24 k-points, bands at 1 k-point): 22 s on 4 vCPUs (Intel Xeon).", "BoltzTraP2, band interpolation and Boltzmann transport (14 atoms, 6 bands, 596 irreducible k-points): 40 s on 4 vCPUs (Intel Xeon).", "Together these used 72 vCPU-minutes."]}}